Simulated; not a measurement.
{"formula": "Zr4NbNi5Sn5", "space_group": "R3m", "property": "Bader charges", "method": {"name": "r²SCAN, with Bader's analysis of the density", "program": "our DFT code", "known_error": "In our tests on over 100 crystals, our DFT code's and VASP's mean charges of an element differed by 0.01 e in the median, and by about 0.3 e at most, in perchlorates, where our DFT code's match a calculation with all the electrons."}, "notes": ["Sites are numbered by element in the order of the structure's list, and are given only where an element's atoms differ by 0.05 e or more.", "A Bader charge is not an oxidation state: in a salt it's usually smaller, and in an alloy it also counts how the atoms share the space.", "Our own script averages the atoms' charges, and gives any maximum of the density on a bond between two like atoms of a non-metal or metalloid to those atoms.", "Electrons between the atoms, as in an electride, count as an atom's unless the density has a maximum there.", "The values leave out spin–orbit coupling."], "values": {"mean_charges_e": {"Zr": 1.55, "Nb": 1.13, "Ni": -1.1, "Sn": -0.37}, "charges_of_unlike_sites_e": {"Ni1": -0.99, "Ni2": -1.14, "Ni3": -1.14, "Ni4": -1.08, "Ni5": -1.14, "Sn1": -0.27, "Sn2": -0.42, "Sn3": -0.3, "Sn4": -0.43, "Sn5": -0.43}, "mean_basin_volumes_Å3": {"Zr": 15.0, "Nb": 16.4, "Ni": 16.9, "Sn": 24.1}}, "structure": {"cell": {"a": 4.3, "c": 52.716}, "sites": [["Zr", "3a", 0, 0, 0], ["Zr", "3a", 0, 0, 0.1993], ["Zr", "3a", 0, 0, 0.4002], ["Zr", "3a", 0, 0, 0.5995], ["Nb", "3a", 0, 0, 0.7993], ["Ni", "3a", 0, 0, 0.1485], ["Ni", "3a", 0, 0, 0.3503], ["Ni", "3a", 0, 0, 0.5489], ["Ni", "3a", 0, 0, 0.7512], ["Ni", "3a", 0, 0, 0.9497], ["Sn", "3a", 0, 0, 0.1003], ["Sn", "3a", 0, 0, 0.2999], ["Sn", "3a", 0, 0, 0.4985], ["Sn", "3a", 0, 0, 0.7004], ["Sn", "3a", 0, 0, 0.8994]], "relaxed_in": "r²SCAN", "starting_structure": "a guess, made by putting other elements into another crystal's structure, and relaxing or resizing it with learned potentials"}, "ground_state": {"method": "r²SCAN", "program": "our DFT code", "energy_above_hull_meV_per_atom": 13, "magnetic_order": "none"}, "notes_on_the_results": {"notes": ["The remaining notes are on the crystal's structure and ground state.", "The ground state's Fermi level lies about 0.4 eV above a gap of about 0.5 eV, with 1 electron between them for every 15 atoms."]}, "run_times": {"this_property": ["Our DFT code, r²SCAN single point with Bader charges (15 atoms, 361 k-points): 32 s on 16 vCPUs (AMD EPYC)."]}}